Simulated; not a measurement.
{"formula": "MgSiF6", "space_group": "Fm-3m", "property": "orbital make-up of the electronic states", "method": {"name": "r²SCAN, with Löwdin's projections of the states", "program": "our DFT code", "known_error": "In our tests on 61 crystals, our DFT code and VASP agreed within 0.05 eV on a centre and 1 point on a share nine times in ten, but another choice of orbitals often changes a share by 10 to 60% of itself, and typically moves a centre by 0.1 eV, or by 0.3 for an early metal's d and 0.7 for a metal's p."}, "notes": ["Our DFT code projects the states on free atoms' orbitals, made orthogonal by Löwdin's method, and our own script averages over energy, so counts and shares are approximate.", "A shell's centre is the mean energy of the middle 80% of its filled states, over all its element's atoms, and its marks are the means around their 10% and 90% points. Its count includes its share of the bonds, so a formally empty shell has one too.", "What a shell has below the lowest energy that is counted, as in the 2s bands of N, O and F, is left out, so its count can be short.", "Energies are from the valence-band top, and states are counted down to −12 eV. A shell may have gaps between its marks, so its centre is a mean and needn't be a level. Weight in a distant band can pull a mark far out, and the centre too.", "The shares of the highest filled and the lowest empty state are means over any states that are degenerate with them. Those within 0.3 eV can differ, since a flatter band nearby can outweigh that state.", "The remaining notes are on the crystal's structure and ground state.", "The gap of a halide in r²SCAN is typically 25 to 35% too narrow, by our tests."], "caution": "Some of these results are doubtful; see the notes after them.", "values": {"filled_shells": {"Si 3p": {"electrons_per_atom": 0.6, "centre_eV": -4.48, "lower_mark_eV": -5.1, "upper_mark_eV": -2.4}, "F 2p": {"electrons_per_atom": 5.7, "centre_eV": -2.14, "lower_mark_eV": -5.0, "upper_mark_eV": -0.4}}, "shares_within_0.3_eV_of_the_valence_band_top_percent": {"F 2p": 100}, "shares_within_0.3_eV_of_the_conduction_band_bottom_percent": {"F 2p": 1, "Si 3p": 1, "the rest": 98}, "shares_of_the_highest_filled_state_percent": {"F 2p": 100}, "shares_of_the_lowest_empty_state_percent": {"the rest": 100}}, "structure": {"cell": {"a": 7.315}, "sites": [["Mg", "4a", 0, 0, 0], ["Si", "4b", 0.5, 0.5, 0.5], ["F", "24e", 0.2694, 0, 0]], "relaxed_in": "r²SCAN", "starting_structure": "a guess, made by putting other elements into a structure that a learned potential had relaxed, and scaling its cell"}, "ground_state": {"method": "r²SCAN", "program": "our DFT code", "energy_above_hull_meV_per_atom": 9, "magnetic_order": "none"}, "notes_on_the_results": {"notes": ["The rest of the states lies in shells that aren't named, such as most elements' outer s, or in no orbital, as between the atoms. At the conduction-band bottom it is so large that the named shells are a poor description. Most metals' empty p shells aren't projected on, so their neighbours' counts and shares take in part of that weight.", "The remaining notes are on the crystal's structure and ground state.", "The crystal lies 9 meV per atom above another structure of this formula, one built by analogy with a form of MgSnF₆, in space group R-3."]}, "run_times": {"this_property": ["Our DFT code, r²SCAN single point with density of states (8 atoms, 6×6×6 k-mesh, 13×13×13 k-mesh for the density of states): 10 s on 4 vCPUs (AMD EPYC)."]}}